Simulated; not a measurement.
{"formula": "Nb3Ru4Cu", "space_group": "I4/mmm", "property": "Bader charges", "method": {"name": "r²SCAN, with Bader's analysis of the density", "program": "our DFT code", "known_error": "In our tests on over 100 crystals, our DFT code's and VASP's mean charges of an element differed by 0.01 e in the median, and by about 0.3 e at most, in perchlorates, where our DFT code's match a calculation with all the electrons."}, "notes": ["A Bader charge is not an oxidation state: in a salt it's usually smaller, and in an alloy it also counts how the atoms share the space.", "Our own script averages the atoms' charges, and gives any maximum of the density on a bond between two like atoms of a non-metal or metalloid to those atoms.", "Electrons between the atoms, as in an electride, count as an atom's unless the density has a maximum there."], "values": {"mean_charges_e": {"Nb": 1.26, "Ru": -0.93, "Cu": -0.06}, "mean_basin_volumes_Å3": {"Nb": 12.6, "Ru": 17.6, "Cu": 11.9}}, "structure": {"cell": {"a": 4.421, "c": 12.297}, "sites": [["Nb", "2a", 0, 0, 0], ["Nb", "4e", 0, 0, 0.2595], ["Ru", "8g", 0, 0.5, 0.1263], ["Cu", "2b", 0, 0, 0.5]], "relaxed_in": "r²SCAN", "starting_structure": "a guess, made by putting other elements into another crystal's structure, and relaxing or resizing it with learned potentials"}, "ground_state": {"method": "r²SCAN", "program": "our DFT code", "energy_above_hull_meV_per_atom": 0, "magnetic_order": "none"}, "run_times": {"this_property": ["Our DFT code, r²SCAN single point with Bader charges (8 atoms, 800 k-points): 26 s on 4 vCPUs (AMD EPYC)."]}}